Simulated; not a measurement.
{"formula": "ScSi4B18C", "space_group": "C2/m", "property": "lattice thermal conductivity", "of": {"temperature_K": 300}, "method": {"name": "the phonons' Boltzmann equation with three-phonon, four-phonon and isotope scattering, and wave-like tunnelling between branches, on forces from r²SCAN", "program": "The DFT code, phono3py 4.13 and FourPhonon 1.3, with our own scripts for the force constants", "known_error": "In our test of r²SCAN near 300 K on 44 crystals that are bonded in three dimensions, it lay typically 13% above single crystals' measured values and 50% above polycrystals', and one in ten was off by a factor of 2."}, "notes": ["The conductivity is a mean over directions, for the perfect lattice as it is at 0 K, whether or not that survives to this temperature.", "The force constants were fitted to the forces in 70 randomly displaced supercells, with Born charges found by perturbation theory with r²SCAN.", "The strongest bonds set the cubic forces' share, which says little of a loosely held atom.", "The carriers' medians are weighted by the heat that each mode carries, and that of the free path needn't be the product of the other two. These medians follow whichever modes still carry the heat, so more scattering can raise them.", "Branches are counted from the lowest at each wavevector.", "The phonons' mesh has 90 wavevectors, and a listed mode's share of the heat is that of all its equivalent wavevectors together. The modes nearest Γ also stand for the longer waves that the mesh misses, so their shares, and those of the lowest frequencies, depend on the mesh.", "Tunnelling between branches is in the conductivity, and is left out of the shares of the heat and of the medians.", "The crystal is taken as perfectly ordered, and any mixing of its elements on one kind of site, as in a solid solution, would usually lower the conductivity, and greatly if their masses differ widely.", "Wavevectors q are in the reciprocal axes of the conventional cell.", "The remaining notes are on the crystal's structure and ground state.", "In an intermetallic compound, boride, carbide or silicide of a transition metal, the gap in r²SCAN can be too wide as well as too narrow."], "caution": "Some of these results are doubtful; see the notes after them.", "values": {"conductivity_W_per_m_K": 14, "conductivity_by_axis_W_per_m_K": null, "principal_conductivities_W_per_m_K": null, "isotopically_pure_conductivity_W_per_m_K": 15, "conductivity_in_100_nm_grains_W_per_m_K": 7.3, "frequency_below_which_heat_is_carried_in_100_nm_grains_cm-1": {"50%": 177, "90%": 426}, "percent_of_heat_by_the_lowest_three_branches_in_100_nm_grains": 24, "lattice_thermal_diffusivity_mm2_per_s": 6.4, "isochoric_heat_capacity_MJ_per_m3_K": 2.2, "heat_carriers": {"median_free_path_nm": 99, "median_speed_km_per_s": 5.6, "median_lifetime_ps": 19, "percent_of_heat_capacity_that_carries_half_the_heat": 0.36}, "frequency_below_which_heat_is_carried_cm-1": {"50%": 115, "90%": 343}, "percent_of_heat_by_frequency_cm-1": {"0 to 100": 36, "100 to 150": 28, "150 to 200": 16, "200 to 250": 4, "250 to 300": 3, "300 to 350": 3, "350 to 400": 3, "400 to 450": 2, "over 450": 4}, "percent_of_heat_by_branch": {"1": 12, "2": 26, "3": 1, "4": 13, "5": 3, "6": 4, "7 to 144": 40}, "modes_that_carry_the_most_heat": [{"branch": 2, "at": "q = (1/3, 0, 0)", "equivalent_wavevectors": 2, "frequency_cm-1": 77, "speed_km_per_s": 7.8, "lifetime_ps": 71, "percent_of_heat": 10.7}, {"branch": 4, "at": "q = (1/3, 0, 0)", "equivalent_wavevectors": 2, "frequency_cm-1": 112, "speed_km_per_s": 11, "lifetime_ps": 24, "percent_of_heat": 7.1}, {"branch": 7, "at": "q = (1/3, 0, −1/5)", "equivalent_wavevectors": 2, "frequency_cm-1": 131, "speed_km_per_s": 9.9, "lifetime_ps": 24, "percent_of_heat": 5.7}, {"branch": 4, "at": "q = (0, 0, 1/5)", "equivalent_wavevectors": 2, "frequency_cm-1": 102, "speed_km_per_s": 11, "lifetime_ps": 19, "percent_of_heat": 5.1}, {"branch": 2, "at": "q = (0, 0, 1/5)", "equivalent_wavevectors": 2, "frequency_cm-1": 70, "speed_km_per_s": 7.8, "lifetime_ps": 34, "percent_of_heat": 4.6}, {"branch": 1, "at": "q = (0, 1/3, 0)", "equivalent_wavevectors": 2, "frequency_cm-1": 72, "speed_km_per_s": 5.6, "lifetime_ps": 31, "percent_of_heat": 3.2}, {"branch": 2, "at": "q = (1/3, 0, −1/5)", "equivalent_wavevectors": 2, "frequency_cm-1": 73, "speed_km_per_s": 5.8, "lifetime_ps": 37, "percent_of_heat": 3.0}, {"branch": 9, "at": "q = (0, 1/3, 1/5)", "equivalent_wavevectors": 4, "frequency_cm-1": 179, "speed_km_per_s": 7.1, "lifetime_ps": 12, "percent_of_heat": 2.9}], "heat_capacity_weighted_anharmonic_linewidth_percent_of_frequency": 0.48, "cubic_forces_at_classical_thermal_displacements_percent_of_harmonic": 13, "four_phonon_percent_of_heat_carrying_phonons_scattering": 9, "tunnelling_percent_of_conductivity": 4}, "structure": {"cell": {"a": 12.193, "b": 9.961, "c": 7.83, "beta": 104.95}, "sites": [["Sc", "4e", 0.25, 0.25, 0], ["Si", "4i", 0.0715, 0, 0.9273], ["Si", "4i", 0.2357, 0, 0.1572], ["Si", "8j", 0.0403, 0.1932, 0.7575], ["B", "4i", 0.376, 0, 0.0627], ["B", "4i", 0.4881, 0, 0.7694], ["B", "8j", 0.035, 0.356, 0.9135], ["B", "8j", 0.1101, 0.41, 0.1265], ["B", "8j", 0.118, 0.2045, 0.393], ["B", "8j", 0.142, 0.3705, 0.4881], ["B", "8j", 0.1574, 0.2192, 0.6246], ["B", "8j", 0.1972, 0.3235, 0.3007], ["B", "8j", 0.2117, 0.0851, 0.5219], ["B", "8j", 0.2386, 0.1537, 0.325], ["C", "4i", 0.4482, 0, 0.5509]], "relaxed_in": "r²SCAN", "starting_structure": "a guess, made by putting other elements into another crystal's structure, and relaxing or resizing it with learned potentials"}, "ground_state": {"method": "r²SCAN", "program": "dft", "energy_above_hull_meV_per_atom": 0, "magnetic_order": "none"}, "notes_on_the_results": {"notes": ["The direction of the lowest principal value lies along b.", "The values by direction aren't settled, since the mesh of phonons is too coarse for them.", "The conductivity would be 13% higher without four-phonon scattering, and unchanged in the relaxation-time approximation.", "Our own correction for the longest sound waves, which phono3py's mesh samples poorly, gives 21% of the conductivity.", "The grains' walls are taken to scatter every phonon. The conductivity in grains includes 0.58 W/(m K) of tunnelling, which was calculated again with the walls' scattering added to the modes' widths.", "Tunnelling isn't calculated again for the mean values without four-phonon scattering and with one isotope of each element, but is held at 0.57 W/(m K).", "By the fitted force constants, the lowest optical mode at Γ is 89 cm⁻¹, with 87% of its kinetic energy on Sc; and the lowest mode of the waves that double the cell, at the zone-boundary point q = (1, 0, 0), is 85 cm⁻¹, moving the atoms mostly along b, with 90% of its kinetic energy on Sc. A mode can be low because its atoms are heavy, so these shares needn't show which atom is held most loosely.", "A separate calculation of its harmonic spectrum, by frozen waves, found no imaginary mode at its own wavevectors."]}, "run_times": {"this_property": ["Drawing of randomly displaced supercells: 8 s on 4 vCPUs (Intel Xeon).", "r²SCAN single point, 74 runs: from 12 s (144 atoms, 4 k-points) to 91 s (240 atoms, 12 k-points) on 16 vCPUs (Intel Xeon), summing to 39 min.", "r²SCAN DFPT permittivity and Born charges with their ground state (48 atoms, 50 k-points, further k-points of its own for the field's response): 2.3 min on 16 vCPUs (Intel Xeon).", "phono3py and FourPhonon, phonon Boltzmann transport with three-phonon scattering and randomly sampled four-phonon processes, after a fit of force constants to given forces (48 atoms, 90 three-phonon q-points): 24 min on 16 vCPUs (AMD EPYC).", "Together these used 17 vCPU-hours."]}}